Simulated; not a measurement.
{"formula": "Sr2Mg3Au6", "space_group": "R-3c", "property": "orbital make-up of the electronic states", "method": {"name": "r²SCAN, with Löwdin's projections of the states", "program": "our DFT code", "known_error": "In our tests on 61 crystals, our DFT code and VASP agreed within 0.05 eV on a centre and 1 point on a share nine times in ten, but another choice of orbitals often changes a share by 10 to 60% of itself, and typically moves a centre by 0.1 eV, or by 0.3 for an early metal's d and 0.7 for a metal's p."}, "notes": ["Our DFT code projects the states on free atoms' orbitals, made orthogonal by Löwdin's method, and our own script averages over energy, so counts and shares are approximate.", "A shell's centre is the mean energy of the middle 80% of its filled states, over all its element's atoms, and its marks are the means around their 10% and 90% points. Its count includes its share of the bonds, so a formally empty shell has one too.", "Energies are from the Fermi level, and states are counted down to −12 eV. A shell may have gaps between its marks, so its centre is a mean and needn't be a level. Weight in a distant band can pull a mark far out, and the centre too.", "Densities of states are of both spins, and are converged to about 5%, except beside narrow peaks and in dips. Those at the Fermi level are averaged over about 0.1 eV, so beside a steep edge they take in its tail.", "The empty d shell of Sr is projected on for the shares, and not for the counts.", "The d shell of Sr is wide enough to take in part of the neighbours' states, so its weight at the Fermi level can be too high.", "These states are calculated without spin–orbit coupling, which would split Au 5d."], "caution": "Some of these results are doubtful; see the notes after them.", "values": {"filled_shells": {"Au 5d": {"electrons_per_atom": 9.8, "centre_eV": -4.71, "lower_mark_eV": -5.7, "upper_mark_eV": -3.5}}, "states_at_the_fermi_level_per_eV_per_atom": 0.35, "mean_states_per_eV_per_atom_in_ranges_from_the_fermi_level": {"−1.5 to 0 eV": 0.29, "−0.3 to 0 eV": 0.32, "0 to 0.3 eV": 0.38, "0 to 1.5 eV": 0.42}, "shares_at_the_fermi_level_percent": {"Sr 4d": 23, "Au 5d": 6, "the rest": 70}, "states_at_the_fermi_level_per_eV_per_atom_of_its_element": {"Sr 4d": 0.46, "Au 5d": 0.041}}, "structure": {"cell": {"a": 8.648, "c": 22.568}, "sites": [["Sr", "12c", 0, 0, 0.0947], ["Mg", "18e", 0.2057, 0, 0.25], ["Au", "36f", 0.0088, 0.3659, 0.3524]], "relaxed_in": "r²SCAN", "starting_structure": "a guess, made by putting other elements into another crystal's structure, and relaxing or resizing it with learned potentials"}, "ground_state": {"method": "r²SCAN", "program": "our DFT code", "energy_above_hull_meV_per_atom": 41, "magnetic_order": "none"}, "notes_on_the_results": {"notes": ["Within 1.5 eV of the Fermi level the density of states, per eV and atom and averaged over about 0.1 eV, is highest (0.49) at +0.55 eV. Within 1.5 eV of the Fermi level it is lowest (0.20) at the lower end of that range.", "The rest of the states lies in shells that aren't named, such as most elements' outer s, or in no orbital, as between the atoms. At the Fermi level it is so large that the named shells are a poor description. Most metals' empty p shells aren't projected on, so their neighbours' counts and shares take in part of that weight."]}, "run_times": {"this_property": ["Our DFT code, r²SCAN single point with density of states, 2 runs (22 atoms, 5×5×5 k-mesh, 10×10×10 k-mesh for the density of states): 71 s to 1.7 min each on 16 vCPUs (Intel Xeon).", "Of these, the runs added for the analysis of the shells (methods run: r²SCAN) used 19 vCPU-minutes.", "Of these, the runs added for the analysis of the Fermi level (methods run: r²SCAN) used 27 vCPU-minutes.", "A calculation may also rest on runs that weren't added for it."]}}